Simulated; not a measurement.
{"reaction": "Hf(MeCp)2(CH3)2 + Si(OH)(CH3)(OSiH3)2 → Hf(OSi(CH3)(OSiH3)2)(MeCp)(CH3)2 + MeCpH", "site": "Si(OH)(CH3)(OSiH3)2 stands for a silanol beside a methyl. The surface is a low-k SiOCH.", "what": "Exchange. It breaks Hf–C and H–O, and makes Hf–O and H–C.", "abbreviations": {"MeCpH": "1-methylcyclopentadiene, C6H8", "MeCp": "methylcyclopentadienyl, C6H7"}, "about": "In area-selective deposition, unwanted growth often starts at a few sites or flaws of the surface that should stay bare. This is one first reaction at such a site, of a precursor, a fragment of one, an inhibitor, a co-reactant or a by-product. The second reactant is a small molecule that stands for one site of a surface, and its other groups only cap the bonds that would go on into the solid. It's free in the gas, so it lacks the solid's stiffness, crowding and neighbouring sites, and a cap that bends round and binds can set a value or a trend. Each molecule is taken as a monomer, though some dimerise, as many of Al's do. The entropies and rates are those of two free molecules, so they don't give a chance of sticking to a surface. The reaction was listed by rule, so the same pair may react faster in another way, and its molecules may never have been made. A complex may be held by a cap, and needn't be the lowest. Formulas show which atoms were joined at the start, and no multiple bonds.", "method": {"program": "PySCF 2.15.1, in Gaussian basis sets with density fitting. Elements beyond Kr have scalar-relativistic core potentials, and lighter ones no relativity.", "search": "The learned potential OrbMol-v2 searched each molecule's shapes, conformers and spins. It sought the path from random guesses with the bonds half made, and by drawing the free molecules together, and followed each saddle down on both sides. Isomers of one complex are taken to interconvert freely.", "structures": "The lowest few forms of each molecule and the lowest path's saddles were relaxed in ωB97X-D3(BJ), in def2-TZVP with def2-SVP on C and H. So were that path's intermediates, and the reactants' complex and the deepest one where the potential binds them by over 34 kJ/mol, in one whole spin. That functional also gave the harmonic vibrations (by finite differences), the dipoles, the Mayer bond orders and the Hirshfeld charges, whose free atoms are spherical, spin-restricted Hartree–Fock ones.", "energies": "Single points on those structures in def2-TZVPD, with no counterpoise correction. ωB97M-V is the main method, and each molecule has the spin that is lowest in it. Open shells are unrestricted, and so is a singlet saddle, pair's complex or molecule with a partly filled d shell, where ωB97X-D3(BJ) finds that lower. Those states were tested for stability only in that functional, from which the others start. The d⁰ molecules of Cr, Ru and Os were tested too, unless a doubt says otherwise, but are taken as open shells only where all four functionals prefer that by 8 kJ/mol or more, since exact exchange favours it. Other singlet molecules are restricted and untested. r²SCAN has no exact exchange, and usually puts barriers too low. Spin–orbit coupling is left out, but for the levels of free O, OH and halogen atoms, which are from separate first-order PBE0 runs in our DFT code.", "thermal_terms": "Ideal gases at 1 bar, of rigid rotors with unscaled harmonic vibrations, each in one conformer. The entropy of modes under about 100 cm⁻¹ is damped by Grimme's formula. All the methods share these terms.", "rates": "Transition-state theory from the free reactants over each saddle, with Eckart's tunnelling. That is in series with their meeting, as hard spheres 5 Å across, and with the products' parting, by detailed balance with such a meeting (or for a single product, with its falling apart at kT/h). They're forward rates, in the limit of high pressure, with any complex in a steady state. An error of 10 kJ/mol changes one eightfold at 300 °C. The shared entropies' error can be tenfold too, and isn't in the spread."}, "known_errors": ["Against measurements on small molecules, ωB97M-V missed three of our five marks. Its reaction enthalpies are off by 7 kJ/mol on average (8%) in 27 cases with no transition metal, which passed, and by 20 (24%) in 14 with one, which missed. Its 16 rates of abstraction are off threefold on average, which passed. Its 12 other rates are off twentyfold, and their changes between like cases by 106%, which missed. The worst are its only two of transition metals: Ti(NMe2)4 with NH3 is ten million times too slow, for no known reason, and Fe(CO)4 with H2, which changes spin, 20,000 times too fast. Its 20 activation energies are off by 7 kJ/mol (42%), which missed. In that order CCSD(T), which lacks that Ti case, is off by 6%, 16%, elevenfold, eightfold and 21%. Four more cases have no calculated rate. Nearly all the rates are of silanes and germanes, and none is of Mo, W, Ru, Rh or Ir, nor of an exchange between centres, a silylation, an addition to an oxo or a transfer of O.", "In 47 random cases with a rate, most of them small, a separate search from other random starts gave one over ten times higher in 1 (2%), by 300,000 times, and over ten times lower in 2.", "DFT refines only the potential's lowest saddle for a stage, unless that fails. ", "No site's model was checked against a measurement on a surface. So a small difference between two sites may be chance."], "molecules": {"Hf(MeCp)2(CH3)2": {"spin": "singlet", "reacting_bonds": ["Hf–C 2.49 Å, order 0.36; summed over that group's 5 donor atoms, 1.62"], "charges_e": ["Hf +0.53"], "dipole_D": 1.94, "symmetry_number": 2}, "Si(OH)(CH3)(OSiH3)2": {"spin": "singlet", "reacting_bonds": ["H–O 0.96 Å, order 0.93"], "dipole_D": 0.54, "symmetry_number": 1}, "Hf(OSi(CH3)(OSiH3)2)(MeCp)(CH3)2": {"spin": "singlet", "reacting_bonds": ["Hf–O 1.96 Å, order 0.92"], "charges_e": ["Hf +0.68"], "dipole_D": 1.1, "symmetry_number": 1}, "MeCpH": {"spin": "singlet", "reacting_bonds": ["H–C 1.11 Å, order 0.92"], "dipole_D": 0.74, "symmetry_number": 1}}, "reaction_enthalpy_at_298_K_kJ_mol": {"ωB97M-V": -17.8, "PW6B95-D3(BJ)": -14.3, "PBE0-D3(BJ)": -18.6, "r²SCAN-D4": -24.4, "range": "10.1 kJ/mol, 54% of their mean size", "signs": "agree"}, "of_which_zero_point_kJ_mol": -6.0, "reaction_entropy_at_298_K_J_mol_K": 8.9, "ωB97M-V_reaction_free_energy_at_1_bar_kJ_mol": {"100 °C": -20.4, "200 °C": -20.3, "300 °C": -19.9, "400 °C": -19.4}, "paths": [{"whole_spin": "singlet", "tries": 224, "path": "The lowest found. A lower one may exist.", "stages": [{"saddle_between": "the reactants' complex and the products' complex, by descents on the potential, whose saddle is like this one", "imaginary_mode_cm-1": "1251i", "enthalpy_over_the_free_reactants_at_298_K_kJ_mol": {"ωB97M-V": 48.9, "PW6B95-D3(BJ)": 49.9, "PBE0-D3(BJ)": 41.1, "r²SCAN-D4": 35.1, "range": "14.8 kJ/mol, 34% of their mean size", "signs": "agree"}, "of_which_zero_point_kJ_mol": -10.1, "entropy_at_298_K_J_mol_K": -219.2, "parting": ["Hf–C 2.62 Å, order 0.38; summed over that group's 5 donor atoms, 0.67", "H–O 1.24 Å, order 0.34"], "forming": ["Hf–O 2.14 Å, order 0.52", "H–C 1.40 Å, order 0.50"], "charge_on_the_first_reactants_atoms_e": 0.07, "structure_Å": "Hf 0.00 0.00 0.00; C -0.76 -2.11 0.13; H -1.71 -2.36 -0.36; H 0.00 -2.80 -0.27; H -0.86 -2.36 1.20; C 1.79 -0.73 1.17; H 2.24 -1.59 0.64; H 2.60 -0.01 1.37; H 1.45 -1.12 2.15; C -2.29 1.54 3.96; H -3.20 1.09 3.54; H -1.83 0.80 4.64; H -2.61 2.41 4.56; C -1.33 1.95 2.88; C -0.05 1.48 2.67; H 0.48 0.76 3.29; C 0.48 2.12 1.48; H 1.52 2.05 1.13; C -0.48 3.00 0.99; H -0.38 3.66 0.12; C -1.66 2.84 1.78; H -2.53 3.51 1.76; C -1.60 1.94 -2.48; H -2.51 1.32 -2.55; H -1.75 2.67 -1.67; H -1.50 2.49 -3.43; C -0.39 1.08 -2.24; C 0.88 1.52 -1.78; H 1.14 2.55 -1.52; C 1.76 0.40 -1.73; H 2.80 0.42 -1.41; C 1.02 -0.73 -2.15; H 1.40 -1.75 -2.19; C -0.30 -0.31 -2.45; H -1.11 -0.96 -2.78; C -4.73 1.42 0.33; H -4.69 1.90 1.32; H -4.53 2.19 -0.43; H -5.75 1.05 0.18; Si -3.51 0.04 0.21; O -2.00 0.64 0.40; H -1.97 1.71 1.02; O -3.63 -0.66 -1.26; Si -4.06 -2.10 -1.92; H -3.03 -2.50 -2.91; H -4.17 -3.15 -0.88; H -5.36 -1.95 -2.61; O -3.84 -1.07 1.35; Si -3.29 -1.89 2.65; H -3.20 -3.34 2.33; H -1.96 -1.39 3.08; H -4.26 -1.70 3.76"}], "lowest_complexes_found": [{"what": "the products' complex", "enthalpy_over_the_free_reactants_at_298_K_kJ_mol": {"ωB97M-V": -44.5, "PW6B95-D3(BJ)": -42.0, "PBE0-D3(BJ)": -45.6, "r²SCAN-D4": -46.6, "range": "4.6 kJ/mol, 10% of their mean size", "signs": "agree"}, "entropy_at_298_K_J_mol_K": -169.7, "parting": ["Hf–C 4.20 Å, order 0.00", "H–O 3.30 Å, order 0.00"], "forming": ["Hf–O 1.97 Å, order 0.89", "H–C 1.10 Å, order 0.90"], "charge_on_the_first_reactants_atoms_e": 0.22}, {"what": "the reactants' complex", "enthalpy_over_the_free_reactants_at_298_K_kJ_mol": {"ωB97M-V": -29.5, "PW6B95-D3(BJ)": -33.7, "PBE0-D3(BJ)": -30.4, "r²SCAN-D4": -25.8, "range": "7.9 kJ/mol, 26% of their mean size", "signs": "agree"}, "entropy_at_298_K_J_mol_K": -203.7, "parting": ["Hf–C 2.50 Å, order 0.37; summed over that group's 5 donor atoms, 1.69", "H–O 0.97 Å, order 0.85"], "forming": ["Hf–O 3.97 Å, order 0.02", "H–C 3.15 Å, order 0.00"], "charge_on_the_first_reactants_atoms_e": 0.05}]}], "rates": {"°C": [100, 200, 300, 400], "log10_rate_constant_cm3_per_molecule_and_s": {"ωB97M-V": [-24.3, -23.0, -22.1, -21.4], "PW6B95-D3(BJ)": [-24.5, -23.1, -22.1, -21.4], "PBE0-D3(BJ)": [-23.2, -22.1, -21.3, -20.8], "r²SCAN-D4": [-22.4, -21.5, -20.8, -20.3], "range": [2.1, 1.6, 1.3, 1.1]}, "ωB97M-V_log10_chance_per_collision": [-14.7, -13.4, -12.5, -11.8], "ωB97M-V_limited_at_300_°C_by": "a saddle", "ωB97M-V_tunnelling_factor_at_the_highest_saddle": [3.1, 2.0, 1.6, 1.4]}, "doubts": ["Some of these results are doubtful; see the notes after them."], "notes_on_the_results": {"doubts": ["On the potential the singlet saddle's descent towards the reactants stops in a strained form, about 37 kJ/mol over them. The way between the two wasn't sought, so the barrier may be higher."]}, "run_times": ["search over shapes, conformers and spins, with the learned potential OrbMol-v2, 2 runs (35 to 38 atoms): 327 to 784 s each on 16 vCPUs (AMD EPYC).", "ωB97X-D3(BJ) relaxations and vibrations, and single points in four functionals, in PySCF (35 atoms): 4,568 s on 16 vCPUs (AMD EPYC).", "search over shapes, conformers and spins, with the learned potential OrbMol-v2, 2 runs (14 to 17 atoms): 27 to 109 s each on 4 vCPUs (AMD EPYC).", "ωB97X-D3(BJ) relaxations and vibrations, and single points in four functionals, in PySCF (17 atoms): 1,464 s on 8 vCPUs (AMD EPYC).", "ωB97X-D3(BJ) relaxations and vibrations, and single points in four functionals, in PySCF (38 atoms): 5,779 s on 32 vCPUs (AMD EPYC).", "ωB97X-D3(BJ) relaxations and vibrations, and single points in four functionals, in PySCF (14 atoms): 354 s on 4 vCPUs (AMD EPYC).", "search for a reaction's path, with the learned potential OrbMol-v2 (52 atoms): 4,345 s on 16 vCPUs (AMD EPYC).", "ωB97X-D3(BJ) saddle search and vibrations, and single points in four functionals, in PySCF (52 atoms): 30,198 s on 32 vCPUs (AMD EPYC).", "ωB97X-D3(BJ) relaxation of a complex, its vibrations, and single points in four functionals, in PySCF, 2 runs (52 atoms): 29,863 to 33,101 s each on 32 vCPUs (AMD EPYC).", "search for a reaction's path, with the learned potential OrbMol-v2 (52 atoms): 2,792 s on 32 vCPUs (AMD EPYC)."]}